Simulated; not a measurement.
{"material": "Pc Ag₂ZnSiS₄(010) on I4/mmm Sr₂TiO₄(110)", "family": "junctions of semiconductors and insulators", "design": {"substrate": "Sr2TiO4", "film": "Ag2ZnSiS4", "fit": 1}, "method": "One abrupt interface between two stoichiometric slabs in vacuum, at 0 K, with the film strained to the substrate. Indices are on the axes of each space group's standard setting. Each crystal was relaxed beforehand in r²SCAN+rVV10 in VASP. The learned potential PET-MAD ranked its faces and endings, and with D3 chose the arrangement, and but for magnetic metals and some other magnets set the film's thinning and inner displacements and each slab's far face, which DFT holds as they are. r²SCAN+rVV10 in our DFT code (PAW, 480 eV, dipole correction) relaxed up to 6 Å on each side of the interface, and the same atoms of each slab alone, for up to three pairs of endings. The values are those of the pair with the highest work of separation less the cost of its two cuts, which is the potential's less what the bare slabs gain in DFT. Band edges are those of the unstrained bulk crystals in HSE06, plus any spin–orbit shift from r²SCAN in VASP, lined up by the atoms' potentials in each slab's middle, and followed to the interface along any field there.", "check_against_measurements": {"summary": "The valence offsets were compared with published measurements on 103 pairs, whatever face was measured, and the conduction offsets on 40, many of them derived from measured gaps. They were 0.91 and 0.93 eV off (root mean square). Half of the valence offsets were within 0.38 eV, but 19 missed by over 1 eV, and the worst by 3.9 eV. Sorted afterwards, those with a face that is said to be made neutral by a partly filled plane, or with a warning of a field, did no better than predicting no change, and those with a gap of over 6 eV were about 1.2 eV off. The work and the dipole are unchecked. About a fifth of the library was added after this comparison: most of its magnets, ordered alloys and semimetals, every crystal of over 24 atoms, and those with Pr, Nd or a noble gas.", "properties": {"valence offset": {"bar": "missed, with a mean error in a change of 0.92 eV, against a bar of 0.35 and 1.76 for predicting no change", "least_change_taken_as_resolved": "0.95 eV"}, "conduction offset": {"bar": "missed, with a mean error in a change of 0.70 eV, against a bar of 0.35 and 1.42 for predicting no change", "least_change_taken_as_resolved": "0.95 eV"}}}, "known_limit": "Our DFT code often warns that a k-mesh, which is shifted off Γ, lacks the crystal's symmetry. For 107 bulk crystals with that warning, the HSE06 gaps were within 0.1 eV of VASP's. Its effect on the slabs is untested.", "warnings": ["Nothing tests how far the two crystals would react in time, or whether this interface could be grown. Other faces, endings or oxygen contents can give very different values."], "caution": "Some of these results are doubtful; see the notes after them.", "substrate": {"formula": "Sr2TiO4", "space_group": "I4/mmm", "lattice_lengths_A": [3.881, 3.881, 12.579], "face": "(110)", "cells_in_the_ending": 1, "outer_planes_before_relaxing": "O, Sr₂TiO₂ at 1.4 Å, O₂ at 2.7 Å (the cut goes through a plane of O₂, and leaves it partly filled, with O)", "on_the_relaxed_bare_face": "each element's outermost atom lies at a depth of 0.0 Å for O, 1.1 Å for Ti and 1.1 Å for Sr", "hse06_gap_eV": 3.53, "r2scan_rvv10_gap_without_spin_orbit_coupling_eV": 2.43, "spin_orbit_coupling_included": true, "bare_ionisation_energy_eV": 6.52, "bare_electron_affinity_eV": 2.99}, "film": {"formula": "Ag2ZnSiS4", "space_group": "Pc", "lattice_lengths_A": [6.402, 6.529, 10.095], "face": "(010)", "cells_in_the_ending": 1, "outer_planes_before_relaxing": "AgZnS₂, SiS at 1.0 Å, AgS at 1.3 Å", "on_the_relaxed_bare_face": "each element's outermost atom lies at a depth of 0.0 Å for S, 0.9 Å for Ag, 1.0 Å for Zn and 1.1 Å for Si", "note": "The lattice lengths are the unstrained crystal's, and the bare levels the strained film's.", "hse06_gap_eV": 2.98, "r2scan_rvv10_gap_without_spin_orbit_coupling_eV": 2.24, "spin_orbit_coupling_included": true, "bare_ionisation_energy_eV": 6.64, "bare_electron_affinity_eV": 3.66}, "fit": "2 cells of Ag₂ZnSiS₄(010) on 3 of Sr₂TiO₄(110), with [001] along [3-3-1], in 103.6 Å² and 243 atoms; the film is strained by +4.8% and −1.8% in the plane and −2.0% along its normal", "values": {"valence_offset_eV": 1.13, "conduction_offset_eV": 0.57, "work_of_separation_J_per_m2": 0.75, "shortest_distance_across_A": 1.93, "interface_dipole_eV": 1.24, "alignment": "staggered (type II), with the lower conduction edge in Sr₂TiO₄ and the higher valence edge in Ag₂ZnSiS₄"}, "standard_errors": {}, "definitions": {"valence_offset_eV": "The film's valence edge less the substrate's.", "conduction_offset_eV": "The film's conduction edge less the substrate's.", "work_of_separation_J_per_m2": "The energy to part the interface into two relaxed slabs, with the film still strained.", "shortest_distance_across_A": "The shortest distance between an atom of the substrate and one of the film.", "interface_dipole_eV": "How far joining raises the film's levels against the substrate's, from where a common vacuum level puts them."}, "search": ["the learned potential PET-MAD, with D3's dispersion, relaxed 32 placings, and has a work of separation of 0.78 J/m² for this one", "Sr₂TiO₄ ends, before relaxing and in one cell of its face, in O, Sr₂TiO₂ at 1.4 Å, O₂ at 2.7 Å (the cut goes through a plane of O₂, and leaves it partly filled, with O)", "Ag₂ZnSiS₄ ends, before relaxing and in one cell of its face, in AgZnS₂, SiS at 1.0 Å, AgS at 1.3 Å"], "other_endings": [], "bonding": "shortest distance across 1.93 Å (Zn–O, the film's atom first); contacts within 1.17 times their covalent radii and 0.7 Å of both atoms' shortest: Zn–O 1.9 per nm² at 1.93–1.96 Å, Ag–O 1.0 per nm² at 2.32 Å, S–Sr 5.8 per nm² at 3.16–3.38 Å", "structure": {"cell_A": [[-8.233, -6.289, 0.0], [8.233, -6.289, 0.0], [0.0, 0.0, 51.2]], "symbols": "O Sr Sr Ti O O O O Sr Sr Ti O O O O Sr Sr Ti O O O O Sr Sr Ti O O O O Sr Sr Ti O O O O Sr Sr Ti O O O O Sr Sr Ti O O O O Sr Sr Ti O O O O Sr Sr Ti O O O O Sr Sr Ti O O O O Sr Sr Ti O O O O Sr Sr Ti O O O O Sr Sr Ti O O O O Sr Sr Ti O O O O Sr Sr Ti O O O O Sr Sr Ti O O O O Sr Sr Ti O O O O Sr Sr Ti O O O O Sr Sr Ti O O O O Sr Sr Ti O O O O Sr Sr Ti O O O S Ag S Zn S Si Ag S S Ag Si S Zn S Ag S S Ag S Zn S Si Ag S S Ag Si S Zn S Ag S S Ag S Zn S Si Ag S S Ag Si S Zn S Ag S S Ag S Zn S Si Ag S S Ag Si S Zn S Ag S S Ag S Zn S Si Ag S S Ag Si S Zn S Ag S S Ag S Zn S Si Ag S S Ag Si S Zn S Ag S", "substrate_atoms": 147, "positions_from_the_learned_potential_A": [[1.04, -6.29, 6.78], [5.42, -8.19, 7.92], [-0.07, -4.39, 7.92], [-3.02, -6.29, 7.84], [-2.59, -4.4, 7.84], [0.15, -1.89, 7.84], [-1.2, -6.29, 9.13], [1.52, -6.29, 9.39], [0.01, -1.82, 10.64], [-2.74, -4.47, 10.64], [-0.04, -6.29, 10.58], [0.03, -4.29, 10.59], [5.52, -8.29, 10.6], [1.36, -6.29, 12.03], [-1.39, -6.29, 11.95], [5.49, -8.12, 13.36], [0.0, -4.46, 13.36], [-2.74, -6.29, 13.36], [-2.74, -4.3, 13.36], [0.0, -1.99, 13.36], [-1.37, -6.29, 14.73], [1.37, -6.29, 14.73], [0.0, -1.83, 16.1], [-2.74, -4.46, 16.1], [0.0, -6.29, 16.1], [0.0, -4.3, 16.1], [5.49, -8.28, 16.1], [1.37, -6.29, 17.47], [-1.37, -6.29, 17.47], [5.49, -8.12, 18.85], [0.0, -4.46, 18.85], [-2.74, -6.29, 18.85], [-2.74, -4.3, 18.85], [0.0, -1.99, 18.85], [-1.4, -6.29, 20.29], [1.35, -6.29, 20.17], [0.01, -1.85, 21.55], [-2.74, -4.46, 21.57], [-0.06, -6.28, 21.65], [0.03, -4.31, 21.59], [5.53, -8.29, 21.58], [1.54, -6.3, 22.81], [-1.14, -6.27, 23.19], [5.52, -8.26, 24.31], [0.0, -4.39, 24.52], [-3.0, -6.31, 24.33], [-2.65, -4.45, 24.34], [0.13, -1.91, 24.19], [1.48, -6.31, 25.55], [6.53, -6.29, 6.78], [-5.55, -8.19, 7.92], [5.42, -4.39, 7.92], [2.47, -6.29, 7.84], [2.9, -4.4, 7.84], [-2.59, -8.18, 7.84], [4.29, -6.29, 9.13], [7.01, -6.29, 9.39], [-2.73, -8.11, 10.64], [2.75, -4.47, 10.64], [5.45, -6.29, 10.58], [5.52, -4.29, 10.59], [-5.46, -8.29, 10.6], [6.85, -6.29, 12.03], [4.1, -6.29, 11.95], [-5.49, -8.12, 13.36], [5.49, -4.46, 13.36], [2.74, -6.29, 13.36], [2.74, -4.3, 13.36], [-2.74, -8.28, 13.36], [4.12, -6.29, 14.73], [6.86, -6.29, 14.73], [-2.74, -8.12, 16.1], [2.74, -4.46, 16.1], [5.49, -6.29, 16.1], [5.49, -4.3, 16.1], [-5.49, -8.28, 16.1], [6.86, -6.29, 17.47], [4.12, -6.29, 17.47], [-5.49, -8.12, 18.85], [5.49, -4.46, 18.85], [2.74, -6.29, 18.85], [2.74, -4.3, 18.85], [-2.74, -8.28, 18.85], [4.1, -6.29, 20.27], [6.84, -6.29, 20.15], [-2.73, -8.13, 21.56], [2.75, -4.45, 21.51], [5.49, -6.28, 21.6], [5.53, -4.3, 21.56], [-5.46, -8.28, 21.56], [7.06, -6.29, 22.75], [4.41, -6.28, 23.13], [-5.56, -8.26, 24.2], [5.51, -4.33, 24.39], [2.69, -6.29, 24.16], [2.97, -4.39, 24.15], [-2.6, -8.16, 24.28], [6.59, -6.29, 25.35], [-4.45, -6.29, 6.78], [-0.07, -8.19, 7.92], [-5.56, -4.39, 7.92], [7.96, -6.29, 7.84], [0.15, -10.69, 7.84], [2.9, -8.18, 7.84], [-6.69, -6.29, 9.13], [-3.97, -6.29, 9.39], [2.75, -8.11, 10.64], [0.01, -10.76, 10.64], [-5.53, -6.29, 10.58], [-5.46, -4.29, 10.59], [0.03, -8.29, 10.6], [-4.13, -6.29, 12.03], [-6.87, -6.29, 11.95], [0.0, -8.12, 13.36], [-5.49, -4.46, 13.36], [0.0, 0.0, 13.36], [0.0, -10.59, 13.36], [2.74, -8.28, 13.36], [-6.86, -6.29, 14.73], [-4.12, -6.29, 14.73], [2.74, -8.12, 16.1], [0.0, -10.75, 16.1], [-5.49, -6.29, 16.1], [-5.49, -4.3, 16.1], [0.0, -8.28, 16.1], [-4.12, -6.29, 17.47], [-6.86, -6.29, 17.47], [0.0, -8.12, 18.85], [-5.49, -4.46, 18.85], [0.0, 0.0, 18.85], [0.0, -10.59, 18.85], [2.74, -8.28, 18.85], [-6.88, -6.28, 20.26], [-4.13, -6.29, 20.17], [2.75, -8.14, 21.52], [0.01, -10.73, 21.56], [-5.53, -6.27, 21.6], [-5.44, -4.3, 21.56], [0.02, -8.27, 21.61], [-3.97, -6.31, 22.82], [-6.64, -6.28, 23.09], [0.02, -8.2, 24.43], [-5.55, -4.36, 24.38], [8.03, -6.28, 24.28], [0.14, -10.66, 24.2], [2.99, -8.21, 24.13], [-4.49, -6.38, 25.49], [-5.22, -6.21, 44.42], [2.53, -10.25, 43.56], [6.55, -5.97, 44.03], [-1.63, -10.12, 43.39], [4.72, -8.88, 43.51], [4.69, -6.72, 43.28], [-7.4, -6.59, 43.16], [0.39, -2.89, 42.87], [-3.65, -6.16, 41.18], [4.54, -3.62, 41.16], [0.55, -3.58, 40.85], [0.66, -12.0, 40.72], [-5.59, -6.7, 40.04], [2.34, -2.75, 40.05], [6.73, -6.8, 40.0], [-1.3, -3.02, 39.92], [-5.42, -6.16, 37.76], [2.59, -9.95, 37.67], [6.44, -5.91, 37.62], [-1.5, -9.88, 37.66], [4.78, -8.86, 36.96], [4.64, -6.74, 36.81], [0.46, -0.45, 36.64], [0.42, -2.98, 36.52], [-3.7, -6.13, 34.76], [4.59, -3.6, 34.65], [0.53, -3.59, 34.47], [0.65, -12.01, 34.32], [-5.62, -6.74, 33.62], [2.33, -2.77, 33.67], [6.7, -6.8, 33.62], [-1.3, -3.01, 33.52], [-5.47, -6.21, 31.35], [2.7, -10.0, 31.32], [6.32, -5.9, 31.18], [-1.51, -9.89, 31.26], [4.76, -8.85, 30.5], [4.54, -6.73, 30.33], [0.19, -0.31, 29.92], [0.46, -2.79, 30.22], [-3.6, -6.04, 28.46], [4.53, -3.61, 28.22], [0.48, -3.51, 28.21], [-7.45, -5.77, 27.58], [-5.34, -6.79, 27.22], [2.27, -2.8, 27.2], [6.67, -6.96, 27.57], [-1.27, -3.15, 27.11], [3.01, -6.21, 44.42], [2.53, -3.96, 43.56], [-1.68, -5.97, 44.03], [-1.63, -3.83, 43.39], [-3.51, -8.88, 43.51], [-3.54, -6.72, 43.28], [0.83, -6.59, 43.16], [0.39, -9.18, 42.87], [4.58, -6.16, 41.18], [-3.7, -3.62, 41.16], [0.55, -9.87, 40.85], [0.66, -5.71, 40.72], [2.64, -6.7, 40.04], [2.34, -9.03, 40.05], [-1.5, -6.8, 40.0], [-1.3, -9.31, 39.92], [2.81, -6.16, 37.76], [2.59, -3.66, 37.67], [-1.79, -5.91, 37.62], [-1.5, -3.59, 37.66], [-3.46, -8.86, 36.96], [-3.59, -6.74, 36.81], [0.46, -6.74, 36.64], [0.42, -9.27, 36.52], [4.53, -6.13, 34.76], [-3.65, -3.6, 34.65], [0.53, -9.88, 34.47], [0.65, -5.72, 34.32], [2.61, -6.74, 33.62], [2.33, -9.06, 33.67], [-1.53, -6.8, 33.62], [-1.3, -9.3, 33.52], [2.77, -6.15, 31.37], [2.62, -3.65, 31.24], [-1.85, -5.83, 31.31], [-1.49, -3.51, 31.25], [-3.44, -8.84, 30.54], [-3.6, -6.71, 30.48], [0.34, -7.02, 30.63], [0.48, -9.5, 30.11], [4.35, -6.16, 28.25], [-3.7, -3.5, 28.12], [0.51, -9.96, 28.0], [0.61, -5.63, 28.46], [2.22, -6.73, 27.29], [2.26, -9.08, 27.14], [-1.37, -6.98, 27.83], [-1.3, -9.32, 27.08]], "relaxed_positions_A": [[1.04, -6.29, 6.78], [5.42, -8.19, 7.92], [-0.07, -4.39, 7.92], [-3.02, -6.29, 7.84], [-2.59, -4.4, 7.84], [0.15, -1.89, 7.84], [-1.2, -6.29, 9.13], [1.52, -6.29, 9.39], [0.01, -1.82, 10.64], [-2.74, -4.47, 10.64], [-0.04, -6.29, 10.58], [0.03, -4.29, 10.59], [5.52, -8.29, 10.6], [1.36, -6.29, 12.03], [-1.39, -6.29, 11.95], [5.49, -8.12, 13.36], [0.0, -4.46, 13.36], [-2.74, -6.29, 13.36], [-2.74, -4.3, 13.36], [0.0, -1.99, 13.36], [-1.37, -6.29, 14.73], [1.37, -6.29, 14.73], [0.0, -1.83, 16.1], [-2.74, -4.46, 16.1], [0.0, -6.29, 16.1], [0.0, -4.3, 16.1], [5.49, -8.28, 16.1], [1.37, -6.29, 17.47], [-1.37, -6.29, 17.47], [5.49, -8.12, 18.85], [0.0, -4.46, 18.85], [-2.74, -6.29, 18.85], [-2.74, -4.3, 18.85], [0.0, -1.99, 18.85], [-1.4, -6.29, 20.29], [1.35, -6.29, 20.18], [0.01, -1.85, 21.54], [-2.73, -4.46, 21.57], [-0.05, -6.28, 21.64], [0.02, -4.31, 21.6], [5.53, -8.29, 21.58], [1.53, -6.3, 22.81], [-1.14, -6.27, 23.19], [5.54, -8.25, 24.28], [0.03, -4.38, 24.47], [-2.98, -6.32, 24.32], [-2.66, -4.44, 24.31], [0.13, -1.92, 24.16], [1.48, -6.3, 25.54], [6.53, -6.29, 6.78], [-5.55, -8.19, 7.92], [5.42, -4.39, 7.92], [2.47, -6.29, 7.84], [2.9, -4.4, 7.84], [-2.59, -8.18, 7.84], [4.29, -6.29, 9.13], [7.01, -6.29, 9.39], [-2.73, -8.11, 10.64], [2.75, -4.47, 10.64], [5.45, -6.29, 10.58], [5.52, -4.29, 10.59], [-5.46, -8.29, 10.6], [6.85, -6.29, 12.03], [4.1, -6.29, 11.95], [-5.49, -8.12, 13.36], [5.49, -4.46, 13.36], [2.74, -6.29, 13.36], [2.74, -4.3, 13.36], [-2.74, -8.28, 13.36], [4.12, -6.29, 14.73], [6.86, -6.29, 14.73], [-2.74, -8.12, 16.1], [2.74, -4.46, 16.1], [5.49, -6.29, 16.1], [5.49, -4.3, 16.1], [-5.49, -8.28, 16.1], [6.86, -6.29, 17.47], [4.12, -6.29, 17.47], [-5.49, -8.12, 18.85], [5.49, -4.46, 18.85], [2.74, -6.29, 18.85], [2.74, -4.3, 18.85], [-2.74, -8.28, 18.85], [4.1, -6.29, 20.27], [6.83, -6.29, 20.15], [-2.73, -8.13, 21.55], [2.75, -4.44, 21.51], [5.49, -6.28, 21.59], [5.53, -4.29, 21.56], [-5.47, -8.28, 21.56], [7.07, -6.28, 22.74], [4.42, -6.28, 23.13], [-5.54, -8.25, 24.19], [5.53, -4.34, 24.34], [2.7, -6.29, 24.16], [2.96, -4.38, 24.13], [-2.6, -8.17, 24.26], [6.59, -6.29, 25.33], [-4.45, -6.29, 6.78], [-0.07, -8.19, 7.92], [-5.56, -4.39, 7.92], [7.96, -6.29, 7.84], [0.15, -10.69, 7.84], [2.9, -8.18, 7.84], [-6.69, -6.29, 9.13], [-3.97, -6.29, 9.39], [2.75, -8.11, 10.64], [0.01, -10.76, 10.64], [-5.53, -6.29, 10.58], [-5.46, -4.29, 10.59], [0.03, -8.29, 10.6], [-4.13, -6.29, 12.03], [-6.87, -6.29, 11.95], [0.0, -8.12, 13.36], [-5.49, -4.46, 13.36], [0.0, 0.0, 13.36], [0.0, -10.59, 13.36], [2.74, -8.28, 13.36], [-6.86, -6.29, 14.73], [-4.12, -6.29, 14.73], [2.74, -8.12, 16.1], [0.0, -10.75, 16.1], [-5.49, -6.29, 16.1], [-5.49, -4.3, 16.1], [0.0, -8.28, 16.1], [-4.12, -6.29, 17.47], [-6.86, -6.29, 17.47], [0.0, -8.12, 18.85], [-5.49, -4.46, 18.85], [0.0, 0.0, 18.85], [0.0, -10.59, 18.85], [2.74, -8.28, 18.85], [-6.88, -6.28, 20.26], [-4.13, -6.29, 20.18], [2.76, -8.14, 21.52], [0.02, -10.72, 21.55], [-5.53, -6.27, 21.59], [-5.45, -4.3, 21.57], [0.01, -8.27, 21.61], [-3.97, -6.31, 22.82], [-6.63, -6.28, 23.1], [0.04, -8.2, 24.41], [-5.53, -4.36, 24.35], [8.05, -6.29, 24.26], [0.14, -10.66, 24.18], [2.98, -8.21, 24.13], [-4.49, -6.38, 25.49], [-5.23, -6.21, 44.43], [2.52, -10.25, 43.58], [6.54, -5.97, 44.04], [-1.65, -10.12, 43.4], [4.71, -8.88, 43.53], [4.68, -6.72, 43.29], [-7.41, -6.59, 43.17], [0.38, -2.89, 42.89], [-3.66, -6.16, 41.2], [4.53, -3.62, 41.17], [0.54, -3.58, 40.86], [0.65, -12.0, 40.74], [-5.6, -6.71, 40.06], [2.33, -2.75, 40.06], [6.72, -6.8, 40.02], [-1.31, -3.02, 39.94], [-5.43, -6.16, 37.78], [2.58, -9.95, 37.68], [6.43, -5.91, 37.63], [-1.51, -9.88, 37.68], [4.77, -8.86, 36.98], [4.63, -6.74, 36.82], [0.45, -0.46, 36.66], [0.41, -2.98, 36.53], [-3.71, -6.13, 34.78], [4.58, -3.6, 34.66], [0.52, -3.6, 34.49], [0.64, -12.01, 34.34], [-5.63, -6.74, 33.64], [2.32, -2.77, 33.68], [6.69, -6.8, 33.63], [-1.31, -3.01, 33.54], [-5.47, -6.19, 31.37], [2.68, -9.98, 31.32], [6.33, -5.91, 31.19], [-1.52, -9.89, 31.27], [4.76, -8.85, 30.51], [4.55, -6.73, 30.34], [0.24, -0.31, 29.95], [0.44, -2.79, 30.22], [-3.6, -6.04, 28.47], [4.53, -3.6, 28.22], [0.48, -3.52, 28.21], [-7.45, -5.76, 27.62], [-5.34, -6.78, 27.2], [2.27, -2.8, 27.2], [6.69, -6.96, 27.55], [-1.27, -3.16, 27.1], [3.0, -6.21, 44.43], [2.52, -3.96, 43.58], [-1.69, -5.97, 44.04], [-1.65, -3.83, 43.4], [-3.52, -8.88, 43.53], [-3.55, -6.72, 43.29], [0.82, -6.59, 43.17], [0.38, -9.18, 42.89], [4.57, -6.16, 41.2], [-3.71, -3.62, 41.17], [0.54, -9.87, 40.86], [0.65, -5.71, 40.74], [2.63, -6.71, 40.06], [2.33, -9.04, 40.06], [-1.51, -6.8, 40.02], [-1.31, -9.31, 39.94], [2.8, -6.16, 37.78], [2.58, -3.66, 37.68], [-1.8, -5.91, 37.63], [-1.51, -3.59, 37.68], [-3.47, -8.86, 36.98], [-3.6, -6.74, 36.82], [0.45, -6.75, 36.66], [0.41, -9.27, 36.53], [4.52, -6.13, 34.78], [-3.66, -3.6, 34.66], [0.52, -9.88, 34.49], [0.64, -5.72, 34.34], [2.6, -6.74, 33.64], [2.32, -9.06, 33.68], [-1.54, -6.8, 33.63], [-1.31, -9.3, 33.54], [2.78, -6.14, 31.39], [2.6, -3.64, 31.26], [-1.83, -5.86, 31.31], [-1.49, -3.53, 31.26], [-3.45, -8.85, 30.56], [-3.6, -6.71, 30.49], [0.39, -7.02, 30.63], [0.46, -9.49, 30.12], [4.37, -6.16, 28.26], [-3.67, -3.49, 28.13], [0.52, -9.96, 28.0], [0.62, -5.64, 28.48], [2.21, -6.73, 27.28], [2.26, -9.08, 27.15], [-1.36, -7.0, 27.87], [-1.28, -9.32, 27.07]], "largest_force_eV_per_A": 0.072}, "notes_on_the_results": {"warnings": ["Sr₂TiO₄'s bare levels, and so the dipole, are those of its partly filled plane, and may be far from a real surface's. So may the line-up, where the crystals hardly bond."]}, "run_times": ["structure search with the learned potential PET-MAD and D3 (243 atoms): 554 s on 16 vCPUs (AMD EPYC).", "r²SCAN+rVV10 potentials and edges of a bulk crystal in our DFT code, 2 runs (7 to 16 atoms): 4 to 14 s each on 16 vCPUs (AMD EPYC).", "HSE06 band edges of a bulk crystal in our DFT code, 2 runs (7 to 16 atoms): 5 to 9 s each on 16 vCPUs (AMD EPYC).", "r²SCAN+rVV10 relaxation of a slab in our DFT code, 3 runs (96 to 243 atoms): 93 to 1,599 s each on 16 vCPUs (Intel Xeon).", "r²SCAN+rVV10 single point of a slab in our DFT code, 3 runs (96 to 243 atoms): 35 to 534 s each on 16 vCPUs (Intel Xeon)."]}